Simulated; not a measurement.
{"formula": "W2Zn9Ga3", "space_group": "P-3m1", "property": "Bader charges", "method": {"name": "r²SCAN, with Bader's analysis of the density", "program": "our DFT code", "known_error": "In our tests on over 100 crystals, our DFT code's and VASP's mean charges of an element differed by 0.01 e in the median, and by about 0.3 e at most, in perchlorates, where our DFT code's match a calculation with all the electrons."}, "notes": ["A Bader charge is not an oxidation state: in a salt it's usually smaller, and in an alloy it also counts how the atoms share the space.", "Our own script averages the atoms' charges, and gives any maximum of the density on a bond between two like atoms of a non-metal or metalloid to those atoms.", "Electrons between the atoms, as in an electride, count as an atom's unless the density has a maximum there.", "The values leave out spin–orbit coupling."], "values": {"mean_charges_e": {"W": 0.05, "Zn": 0.01, "Ga": -0.07}, "mean_basin_volumes_Å3": {"W": 17.7, "Zn": 15.1, "Ga": 16.6}}, "structure": {"cell": {"a": 5.42, "c": 8.684}, "sites": [["W", "2d", "1/3", "2/3", 0.26], ["Zn", "3e", 0.5, 0, 0], ["Zn", "6i", 0.1595, 0.8405, 0.7589], ["Ga", "3f", 0.5, 0, 0.5]], "relaxed_in": "r²SCAN", "starting_structure": "a guess, made by putting other elements into another crystal's structure, and relaxing or resizing it with learned potentials"}, "ground_state": {"method": "r²SCAN", "program": "our DFT code", "energy_above_hull_meV_per_atom": 0, "magnetic_order": "none"}, "run_times": {"this_property": ["Our DFT code, r²SCAN single point with Bader charges (14 atoms, 450 k-points): 99 s on 4 vCPUs (AMD EPYC)."]}}